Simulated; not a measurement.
{"formula": "Y3RhZn2", "space_group": "Cmmm", "property": "Bader charges", "method": {"name": "r²SCAN, with Bader's analysis of the density", "program": "our DFT code", "known_error": "In our tests on over 100 crystals, our DFT code's and VASP's mean charges of an element differed by 0.01 e in the median, and by about 0.3 e at most, in perchlorates, where our DFT code's match a calculation with all the electrons."}, "notes": ["Sites are numbered by element in the order of the structure's list, and are given only where an element's atoms differ by 0.05 e or more.", "A Bader charge is not an oxidation state: in a salt it's usually smaller, and in an alloy it also counts how the atoms share the space.", "Our own script averages the atoms' charges, and gives any maximum of the density on a bond between two like atoms of a non-metal or metalloid to those atoms.", "Electrons between the atoms, as in an electride, count as an atom's unless the density has a maximum there."], "caution": "The crystal's structure or ground state is in some doubt; see the notes after the results.", "values": {"mean_charges_e": {"Y": 1.53, "Rh": -2.03, "Zn": -1.28}, "charges_of_unlike_sites_e": {"Zn1": -1.19, "Zn2": -1.36, "Zn3": -1.28}, "mean_basin_volumes_Å3": {"Y": 16.4, "Rh": 29.2, "Zn": 25.6}}, "structure": {"cell": {"a": 4.957, "b": 14.875, "c": 7.045}, "sites": [["Y", "4k", 0, 0, 0.2437], ["Y", "8n", 0, 0.3303, 0.2397], ["Rh", "4i", 0, 0.164, 0], ["Zn", "2b", 0.5, 0, 0], ["Zn", "2c", 0.5, 0, 0.5], ["Zn", "4j", 0, 0.1662, 0.5]], "relaxed_in": "r²SCAN", "starting_structure": "a guess, made by putting other elements into another crystal's structure, and relaxing or resizing it with learned potentials"}, "ground_state": {"method": "r²SCAN", "program": "our DFT code", "energy_above_hull_meV_per_atom": 7, "magnetic_order": "none"}, "notes_on_the_results": {"notes": ["The remaining notes are on the crystal's structure and ground state.", "Learned potentials relaxed some other structures of this formula and put them higher, and DFT didn't calculate them, so one may still be lower."]}, "run_times": {"this_property": ["Our DFT code, r²SCAN single point with Bader charges (12 atoms, 360 k-points): 14 s on 16 vCPUs (AMD EPYC)."]}}